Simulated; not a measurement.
{"formula": "Fr3KH4", "space_group": "Cmmm", "property": "Bader charges", "method": {"name": "r²SCAN+rVV10, with Bader's analysis of the density", "program": "our DFT code", "known_error": "In our tests on over 100 crystals, our DFT code's and VASP's mean charges of an element differed by 0.01 e in the median, and by about 0.3 e at most, in perchlorates, where our DFT code's match a calculation with all the electrons."}, "notes": ["A Bader charge is not an oxidation state: in a salt it's usually smaller, and in an alloy it also counts how the atoms share the space.", "Our own script averages the atoms' charges, and gives any maximum of the density on a bond between two like atoms of a non-metal or metalloid to those atoms.", "The values leave out spin–orbit coupling.", "The remaining notes are on the crystal's structure and ground state.", "Nearly all the compounds of Fr from which the hull is built are copies of like elements' compounds, so a missing competing phase is likelier than usual.", "The gap in r²SCAN+rVV10 is typically 20 to 30% too narrow, by our tests."], "values": {"mean_charges_e": {"Fr": 0.75, "K": 0.81, "H": -0.76}, "mean_basin_volumes_Å3": {"Fr": 45.7, "K": 25.9, "H": 20.0}}, "structure": {"cell": {"a": 8.86, "b": 12.485, "c": 4.394}, "sites": [["Fr", "2a", 0, 0, 0], ["Fr", "4f", 0.25, 0.25, 0.5], ["K", "2b", 0.5, 0, 0], ["H", "4h", 0.2702, 0, 0.5], ["H", "4i", 0, 0.263, 0]], "relaxed_in": "r²SCAN+rVV10", "starting_structure": "a guess, made by putting other elements into another crystal's structure, with its cell estimated from like compounds, by learned potentials and a fit to DFT's volumes"}, "ground_state": {"method": "r²SCAN+rVV10", "program": "our DFT code", "energy_above_hull_meV_per_atom": 25, "magnetic_order": "none"}, "run_times": {"this_property": ["Our DFT code, r²SCAN+rVV10 single point with Bader charges (8 atoms, 144 k-points): 29 s on 4 vCPUs (Intel Xeon)."]}}